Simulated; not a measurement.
{"formula": "FrCuUTe3", "space_group": "Cmcm", "property": "magnetic ordering temperature, exchange couplings and magnons", "method": {"name": "r²SCAN+rVV10 fit to collinear orders' energies, with a classical Monte Carlo", "program": "The DFT code and UppASD 6.0.2", "known_error": "Our tests had too few crystals with such spins to give its error."}, "notes": ["The couplings are from the energies of collinear orders, with the relaxed crystal held. 12 runs were made, in cells of up to 24 atoms. The k-meshes have 24 to 81 points.", "The Curie–Weiss temperature is much rougher than an ordering temperature, and can have the wrong sign where couplings compete.", "With the same couplings, quantum spins S would have mean-field and Curie–Weiss temperatures (S + 1)/S times as large as these classical ones.", "The remaining notes are on the crystal's structure and ground state.", "Nearly all the compounds of Fr from which the hull is built are copies of like elements' compounds, so a missing competing phase is likelier than usual.", "A partly filled 5f shell has several states in r²SCAN, and a calculation can end in one that is up to 0.1 eV per atom above the lowest, with another gap and another ranking of the magnetic orders.", "The ground state's moments on uranium are the spins alone, without the orbital moments that spin–orbit coupling brings. The real moments on uranium, and their order, may be quite different, or they may vanish.", "With moments on an open 5f shell, the gap in r²SCAN+rVV10 was typically one to two thirds of HSE06's in our tests, both without spin–orbit coupling, which may narrow them.", "With spin–orbit coupling a gap in r²SCAN+rVV10 is usually too narrow, so it needn't be nearer the real one than the gap without.", "r²SCAN+rVV10 can choose the wrong magnetic order, or give one to a crystal that really has none."], "caution": "Some of these results are doubtful; see the notes after them.", "values": {"neel_temperature_K": null}, "structure": {"cell": {"a": 4.342, "b": 17.133, "c": 11.471}, "sites": [["Fr", "4c", 0, 0.259, 0.25], ["Cu", "4c", 0, 0.5345, 0.25], ["U", "4a", 0, 0, 0], ["Te", "4c", 0, 0.9445, 0.25], ["Te", "8f", 0, 0.3796, 0.562]], "relaxed_in": "r²SCAN+rVV10", "starting_structure": "a guess, made by putting other elements into another crystal's structure, with its cell estimated from like compounds, by learned potentials and a fit to DFT's volumes"}, "ground_state": {"method": "r²SCAN+rVV10", "program": "dft", "energy_above_hull_meV_per_atom": 0, "magnetic_order": "antiferromagnetic"}, "notes_on_the_results": {"notes": ["The fit is too poor for any of the figures below to be given as a value. Such a misfit comes from couplings of more than two spins, from orbitals that are filled differently in different orders, or from longer couplings than could be fitted.", "They are fitted to E = −Σ J e·e over pairs of unit vectors, so a positive J favours parallel spins. There are 4 couplings, out to 8.8 Å, which take in those of longer bonds. Of the couplings, 1 is too small to tell from none, and taken as none. The fit has no separate term for one bond within that reach, at 8.68 Å, so its coupling is either missing or taken in by others. The model lacks a coupling between spins two steps apart along a row of neighbours, at 8.7 Å, which no order in a merely doubled cell can show. The fit misses the energies by 5.5 meV per spin, where those energies span 43 meV per spin. The spins are U 2.0 μB, by the orders' net moments. Spin–orbit coupling is left out, and the functional describes the f moments of U badly, so what follows may be far from the truth.", "The chief couplings in meV, each with the first atom's number of such neighbours and how their spins lie: U–U −10.1 (2 at 4.34 Å, opposed), +10.3 (2 at 5.74 Å, parallel), +3.5 (4 at 7.19 Å, opposed).", "All of one atom's couplings add up to: U +26.8 meV. In such a sum each counts as positive where it favours this order. In the model, parallel spins lie 6.1 meV per spin above this order, with the structure held.", "In the model this order is stable against every small turn, so no spiral, canting or other order lies lower.", "In a classical Monte Carlo (UppASD) it orders at 26 K, against 104 K in mean field. In one direction its order has next to no stiffness, since its layers or chains are hardly coupled or since couplings cancel, and a lone layer or chain of such spins never quite orders. So the Monte Carlo's figure is only an estimate: the temperature at which the order spreads across the finite sample that was simulated, or across one of its layers. Whether and where the real crystal orders would depend on its anisotropy and on quantum fluctuations, which are left out. Couplings that oppose this order cancel 34% of those that favour it. The Monte Carlo's figure is sensitive to errors in that share. The Curie–Weiss temperature is +56 K for these classical spins.", "Magnons, by UppASD's linear spin-wave theory without anisotropy: their band is 47 meV wide, and long waves travel at 5.6 km/s in the fastest direction. The long waves' speed in the slowest direction couldn't be settled.", "The remaining notes are on the crystal's structure and ground state.", "The ground state's band edges weren't searched for again with spin–orbit coupling, so its gap with that may be too wide."]}, "run_times": {"this_property": ["r²SCAN+rVV10 single point, 11 runs (spin-polarised): from 7.1 min (12 atoms, 81 k-points) to 25 min (24 atoms, 24 k-points) on 16 vCPUs, summing to 2.7 h.", "r²SCAN+rVV10 single point (24 atoms, 36 k-points, spin-polarised): 12 min on 32 vCPUs (Intel Xeon).", "UppASD, classical Heisenberg Monte Carlo temperature scan with the model's ground state and spin waves (4 spins and 16 couplings per cell, supercells of some thousands of spins): 36 s on 16 vCPUs (AMD EPYC).", "Together these used 51 vCPU-hours."]}}